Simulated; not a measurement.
{"formula": "Mn3Ni12Ag", "space_group": "P4/mmm", "property": "magnetic ground state among collinear orders", "method": {"name": "r²SCAN", "program": "dft", "known_error": "On metals of V to Ni other than oxides and halides in our tests, it told rightly whether a magnet has a net moment or is an antiferromagnet in 82 of 96, made strong magnets' net moments 14% too large on average, and gave moments to 13 of 22 that have no magnetic order. Its competing phases and elements may have used any of our builds. Put on one zero, their energies agreed within 0.13 meV per atom in nine of ten, but about one magnetic run in fifty ended in another state."}, "notes": ["The moments are spins alone, and a site's is that within a sphere whose radius is about 0.4 of its atom's shortest bond.", "A label such as Mn1 counts that element's sites, in the structure's order.", "Moments that are too large can reverse the polarisation's sign, as they do in iron.", "In our tests r²SCAN made most magnetic metals' net moments too large, a few by over half. A weak moment can be several times too large, and even a large one may not be real."], "caution": "Some of these results are doubtful; see the notes after them.", "values": {"magnetic_order": "ferromagnetic", "kind_of_order_is_decided_in_this_method": true, "net_moment_μB_per_formula_unit": 18.66, "magnetisation_T": 1.19, "site_moments_μB": {"Mn1": 3.55, "Mn2": 3.55, "Ni1": 0.76, "Ni2": 0.66, "Ni3": 0.76, "Ni4": 0.76, "Ni5": 0.7}, "spin_polarisation_at_fermi_level_percent": -59, "list_of_orders": [{"order": "parallel spins", "energy_meV_per_magnetic_atom": 0}, {"order": "spins opposed in none of the Mn1–Mn2 pairs at 3.52 Å, none of the Mn1–Mn1 pairs at 3.57 Å and all of the Mn2–Mn2 pairs at 7.29 Å", "energy_meV_per_magnetic_atom": 5.0}, {"order": "spins opposed in none of the Mn1–Mn2 pairs at 3.52 Å, 1/4 of the Mn1–Mn1 pairs at 3.57 Å and none of the Mn2–Mn2 pairs at 7.29 Å", "energy_meV_per_magnetic_atom": 38}, {"order": "spins opposed in all of the Mn1–Mn2 pairs at 3.52 Å, none of the Mn1–Mn1 pairs at 3.57 Å and none of the Mn2–Mn2 pairs at 7.29 Å", "energy_meV_per_magnetic_atom": 49}]}, "structure": {"cell": {"a": 3.571, "c": 14.316}, "sites": [["Mn", "1a", 0, 0, 0], ["Mn", "2g", 0, 0, 0.2455], ["Ni", "1c", 0.5, 0.5, 0], ["Ni", "1d", 0.5, 0.5, 0.5], ["Ni", "2h", 0.5, 0.5, 0.2464], ["Ni", "4i", 0, 0.5, 0.1229], ["Ni", "4i", 0, 0.5, 0.3684], ["Ag", "1b", 0, 0, 0.5]], "relaxed_in": "r²SCAN", "starting_structure": "a guess, made by putting other elements into a known structure and scaling its cell"}, "ground_state": {"method": "r²SCAN", "program": "dft", "energy_above_hull_meV_per_atom": 72}, "notes_on_the_results": {"notes": ["By their coarse meshes of k-points, the list's energies can be several meV off.", "The polarisation is averaged over about 0.1 eV, and is negative since it favours the minority spin.", "This is the lowest state found from 15 collinear starts. The list's distances and energies, per Mn or Ni atom, are from rougher runs with fewer k-points, on the structure relaxed from parallel spins. With the full k-points, and relaxed only where that promised a gain, the best other state lies 5.7 meV per Mn or Ni atom higher. The list leaves out further states, from +58 up."]}}